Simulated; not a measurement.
{"formula": "Y9Mg5Rh4", "space_group": "P4/mmm", "property": "Bader charges", "method": {"name": "r²SCAN, with Bader's analysis of the density", "program": "our DFT code", "known_error": "In our tests on over 100 crystals, our DFT code's and VASP's mean charges of an element differed by 0.01 e in the median, and by about 0.3 e at most, in perchlorates, where our DFT code's match a calculation with all the electrons."}, "notes": ["Sites are numbered by element in the order of the structure's list, and are given only where an element's atoms differ by 0.05 e or more.", "A Bader charge is not an oxidation state: in a salt it's usually smaller, and in an alloy it also counts how the atoms share the space.", "Our own script averages the atoms' charges, and gives any maximum of the density on a bond between two like atoms of a non-metal or metalloid to those atoms.", "Electrons between the atoms, as in an electride, count as an atom's unless the density has a maximum there."], "values": {"mean_charges_e": {"Y": 1.33, "Mg": -0.3, "Rh": -2.61}, "charges_of_unlike_sites_e": {"Y1": 1.16, "Y2": 1.21, "Y3": 1.49, "Mg1": -0.96, "Mg2": -0.14}, "mean_basin_volumes_Å3": {"Y": 19.4, "Mg": 25.8, "Rh": 35.3}}, "structure": {"cell": {"a": 10.86, "c": 3.766}, "sites": [["Y", "1a", 0, 0, 0], ["Y", "4k", 0.3249, 0.3249, 0.5], ["Y", "4m", 0.2793, 0, 0.5], ["Mg", "1c", 0.5, 0.5, 0], ["Mg", "4n", 0.1451, 0.5, 0], ["Rh", "4j", 0.1888, 0.1888, 0]], "relaxed_in": "r²SCAN", "starting_structure": "a guess, made by putting other elements into another crystal's structure, and relaxing or resizing it with learned potentials"}, "ground_state": {"method": "r²SCAN", "program": "our DFT code", "energy_above_hull_meV_per_atom": 0, "magnetic_order": "none"}, "run_times": {"this_property": ["Our DFT code, r²SCAN single point with Bader charges (18 atoms, 224 k-points): 14 s on 16 vCPUs (AMD EPYC)."]}}